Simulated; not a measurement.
{"film": "amorphous In–Zn oxide (In:Zn = 1:3)", "defect": "one H in an oxygen vacancy", "series": "Single H atoms in oxygen vacancies in amorphous In–Zn oxide (In:Zn = 1:3), from site to site", "method": "Plane-wave PAW DFT in our DFT code, at the one k-point (¼, ¼, ¼) and at the film's own fixed lattice. r²SCAN found the structures, with the middle of a smooth cutoff at 330 eV in the searches and then at 540 eV. HSE06, DD-PBE0 and HISS are single points at those structures, at 510 eV. DD-PBE0 has 1/ε∞ = 0.252 of exact exchange, by the film's calculated ε∞, and HISS is a double range-separated hybrid. An even number of electrons was relaxed without spin, and then tested for a lower magnetic state in r²SCAN, but in the hybrids only at saddles with a narrow gap. \"HSE06, relaxed\" is no single point, but has each structure converged again in HSE06. At each charge DFT relaxed starting structures about the site, and for a full shell that stayed there a learned potential proposed more. The lowest form at the site was taken, which needn't be the lowest in the cell. Where hops were searched, it then settled, step by step, into any lower minimum that it reaches with its electrons kept, either over less than 0.2 eV or, if that minimum is no hop away, by a way no higher than its lowest hop. Values are for the settled form unless they say otherwise. Only forms with the H on metal were searched, and a hydroxyl beside trapped electrons may lie lower. Further electrons count as the defect's if a metal within 4.2 Å of the H has a good share of them, so their trap may be a new bond beside it. Some starts at −1 moved metals or an O by 1 to 3 Å to make room for one, and how fast such a form arises is unknown. The learned potential followed up only the first round of those starts, and only where that gave a new or lower form. A hop moves an O or H by over 1.5 Å to another site, or changes what an H is bonded to. It keeps any trapped electrons at every minimum and saddle on its way, and in r²SCAN has a barrier back of at least 0.15 eV. Its barrier is r²SCAN's highest saddle over the start, with no zero-point energy or correction for images. Where it has several, those within 0.1 eV of that one were tested too, and some lower ones, as where its prefactor is large. Its rate adds the waiting time over any of them that lengthens the wait by a quarter or more in some method. An untested one may still be the slowest. A rate is along that one way, and counts no time in any minimum but the start. A hop's end may fall further. A single hop may be undone, so these aren't the activation energies of diffusion. Climbing-image nudged elastic bands (NEBs) ran towards the likeliest neighbouring minima. A saddle was sought at each hump, and any that converged was relaxed down both sides, until saddles, or NEBs with no hump, joined the two ends, or a few rounds had run. The lowest hops found are given, with each sort of end in turn. Rates are from harmonic transition-state theory with quantum modes and no thermal expansion, times Skodje and Truhlar's tunnelling factor for a parabolic barrier. A prefactor is one saddle's rate divided by exp(−barrier/kT), so it includes the zero-point energy, which the barrier leaves out. Every method's rate has r²SCAN's prefactor, in which any other mode within 15 cm⁻¹ of zero counts as 15. The modes are the whole cell's, at the lower cutoff. Structures and charges are r²SCAN's. In, Ga and Zn count as bonded to O within 2.65, 2.35 and 2.5 Å, and to H within 2.45, 2.2 and 2.25. A bond to O is broken or made if it passes that by 0.15 Å on both sides. Coordinates are in Å from the O, the vacant site, the H or the middle of two H.", "film's_making": "The film is modelled by 7 cubic, periodic and stoichiometric cells of 153 atoms, with no surface and no hydrogen of their own. A learned potential cooled each from a melt, at 30 K/ps from 1,900 to 700 K, at no pressure. Most compositions were cooled more slowly, but those like this one then tend to crystallise. 3 more of this film's cells were dropped for beginning to crystallise. r²SCAN relaxed the cells to zero pressure, though a cube keeps a shear stress of about 1 GPa, and aged them: it put a vacancy (neutral, and +2) or a proton at each O, or a hydride beside each metal atom, relaxed, undid that and relaxed again, and kept any form that was over 0.04 eV lower with no O–O or metal–metal bond. A wider search can still find lower ones. A sputtered or ALD film isn't made so, and its structure may differ.", "known_errors": "At 34 sites r²SCAN's search was repeated with twice the effort and another seed. Of their 50 lowest barriers, 37 stayed within 0.05 eV. The rest moved by a median of 24%, and three several-fold, mostly as the defect began in another form. At the full cutoff and with opposite finite differences, 12 hops' r²SCAN prefactors moved by 0.08 of a decade (root mean square; 20%), but the harmonic approximation itself wasn't tested. Converged again in cells eight times as large, in r²SCAN at the lower cutoff, 61 barriers moved by 0.10 eV (root mean square; 12% of their mean), and most where the defect rearranges the film widely. Nine more had saddles whose filled level lay over r²SCAN's conduction edge or within 0.3 eV of it, and at least four of those ionised. Even with their electrons kept at the defect, the nine fell by 25% on average (17% in HSE06 at those structures), and two by over 75%. At the same structures, 31 r²SCAN barriers differed in VASP by 0.05 eV (root mean square; 6%). Against the RPA at the same structures, 36 barriers of defects with H were on average 12% lower in r²SCAN, and 7 to 8% in HSE06 and DD-PBE0, while HISS's scattered by 12%. For 24 of bare vacancies, the root mean square difference was 5% in HSE06 and DD-PBE0, 10% in r²SCAN and 14% in HISS.", "lab_check": "We found no measured barrier or rate that is known to be this defect's, so these values are unchecked. Models of films' anneals and transistors' drift that were built on like calculations have missed their tests against measurements.", "cell": {"atoms": "In18 Zn54 O81", "side_Å": 12.36, "film's_density_g/cm³": 6.03}, "site": "cell 4, site 120 (In2Zn2), an O that was chosen at random, apart from its cell's others", "charges": [{"charge": "+1", "start": {"vacant_O_site_in_the_perfect_film": {"its_metals_(and_how_many_O_each_has)": "Zn at 1.99 Å (3 O), Zn at 2.02 Å (4 O), In at 2.13 Å (6 O), In at 2.30 Å (6 O)", "Bader_charge_e": -1.29, "electron's_potential_energy_over_the_mean_at_O_eV": -0.46}, "hydrogen_is": "H on metal", "hydrogen": [{"nearest_O_Å": 2.617, "its_metals": "Zn at 1.76 Å (3 O), In at 1.91 Å (5 O)", "Bader_charge_e": -0.46}]}, "search": "61 relaxations at neighbouring places, 75 NEBs and 91 saddles", "ionising": "It can give electrons to the conduction band, as it becomes a hydroxyl. In r²SCAN the lowest such way found has its top 1.96 eV over the start. That is only an upper bound, and has no rate, since the band lies well over its true edge at this k-point.", "hops": [{"hop": "H moves among the metals", "saddles_on_the_way": 2, "H_moves_Å": [3.06], "film's_change": {"furthest_move": "O by 2.42 Å", "move_over_0.5_Å": "1 O and 1 Zn", "bonds_broken": "1 In–O and 1 Zn–O", "bonds_made": "2 Zn–O"}, "saddle": {"its_unstable_mode_moves_most": "H", "hydrogen": [{"nearest_O_Å": 2.271, "its_metals": "In at 1.90 Å (4 O), In at 1.97 Å (5 O), Zn at 2.19 Å (4 O)", "Bader_charge_e": -0.42}], "atoms_within_3.5_Å_of_the_moving_H_xyz": "H 0.00 0.00 0.00; In 1.70 0.80 0.24; In -1.09 0.85 -1.41; Zn 0.07 -2.19 0.07; O -1.33 -1.48 -1.10; O 0.16 2.25 -0.43; O 1.87 -1.32 0.52; O -0.87 -2.41 1.75; Zn -1.62 -0.86 2.65; O 1.85 1.74 2.11; O -2.99 -0.17 1.42; O -3.18 0.74 -1.08", "imaginary_wavenumber_cm⁻¹": 219}, "end": {"hydrogen_is": "H on metal", "hydrogen": [{"nearest_O_Å": 2.708, "its_metals": "In at 2.09 Å (4 O), In at 2.14 Å (5 O), In at 2.15 Å (5 O)", "Bader_charge_e": -0.51}]}, "end_over_the_start_eV": {"r²SCAN": 0.12, "HSE06": 0.15, "DD-PBE0": 0.15, "HISS": 0.16, "HSE06, relaxed": 0.15}, "barrier_eV": {"r²SCAN": 1.67, "HSE06": 1.67, "DD-PBE0": 1.67, "HISS": 1.67, "HSE06, relaxed": 1.67}, "barrier's_range_across_methods": {"eV": 0.01, "percent_of_their_mean": 0}, "zero-point_change_eV": 0.01, "rates": {"100 °C": {"prefactor_THz": 3.0, "log10_of_the_rate_per_second": {"r²SCAN": -10.1, "HSE06": -10.1, "DD-PBE0": -10.1, "HISS": -10.0, "HSE06, relaxed": -10.1}, "range_in_decades": 0.1, "H's_rate_over_D's": 1.2}, "250 °C": {"prefactor_THz": 3.4, "log10_of_the_rate_per_second": {"r²SCAN": -3.6, "HSE06": -3.6, "DD-PBE0": -3.5, "HISS": -3.5, "HSE06, relaxed": -3.6}, "range_in_decades": 0.1, "H's_rate_over_D's": 1.2}, "400 °C": {"prefactor_THz": 3.7, "log10_of_the_rate_per_second": {"r²SCAN": 0.0, "HSE06": 0.1, "DD-PBE0": 0.1, "HISS": 0.1, "HSE06, relaxed": 0.1}, "range_in_decades": 0.0, "H's_rate_over_D's": 1.2}}}, {"hop": "from H on metal to a hydroxyl", "saddles_on_the_way": 4, "H_moves_Å": [0.91], "film's_change": {"furthest_move": "Zn by 1.38 Å", "move_over_0.5_Å": "7 Zn and 3 O", "bonds_broken": "3 In–O and 7 Zn–O", "bonds_made": "2 In–O and 5 Zn–O"}, "saddle": {"its_unstable_mode_moves_most": "H", "hydrogen": [{"nearest_O_Å": 1.434, "next_O_Å": 2.76, "between_those_O_Å": 2.94, "nearest_O's_metals": "Zn at 1.83 Å (4 O), Zn at 1.97 Å (4 O), Zn at 2.08 Å (4 O)", "its_metals": "In at 2.07 Å (5 O)", "Bader_charge_e": -0.03}], "atoms_within_3.5_Å_of_the_moving_H_xyz": "H 0.00 0.00 0.00; O -0.06 0.95 1.07; In -0.52 -0.87 -1.80; Zn -1.46 1.87 0.31; In 2.27 -0.84 -0.61; Zn 0.64 -0.27 2.45; O 2.08 1.62 -0.83; Zn 1.85 1.75 1.06; O 2.34 -0.21 1.47; Zn 0.45 2.30 -1.81; O 1.58 -0.67 -2.62; O -0.93 1.21 -2.76; O -2.75 -0.92 -1.62; O -2.74 -1.96 0.83", "imaginary_wavenumber_cm⁻¹": 1248}, "end": {"hydrogen_is": "a hydroxyl", "hydrogen": [{"nearest_O_Å": 0.994, "next_O_Å": 2.61, "between_those_O_Å": 2.75, "nearest_O's_metals": "Zn at 1.89 Å (4 O), Zn at 2.07 Å (4 O), Zn at 2.25 Å (4 O)", "Bader_charge_e": 0.49}], "trapped_electrons": {"of_the_highest_filled_level": "In with 5 O has 15% (and gains 0.61 e), In with 5 O has 6% (and gains 0.26 e)", "closest_of_those_metals": "In–In at 2.99 Å, against 3.22 in the perfect film"}}, "end_over_the_start_eV": {"r²SCAN": 1.2, "HSE06": 1.31, "DD-PBE0": 1.33, "HISS": 1.58, "HSE06, relaxed": 1.28}, "barrier_eV": {"r²SCAN": 1.77, "HSE06": 1.96, "DD-PBE0": 1.97, "HISS": 2.21, "HSE06, relaxed": 1.94}, "barrier's_range_across_methods": {"eV": 0.44, "percent_of_their_mean": 22}, "zero-point_change_eV": -0.1, "rates": {"100 °C": {"prefactor_THz": 6800.0, "log10_of_the_rate_per_second": {"r²SCAN": -8.1, "HSE06": -10.6, "DD-PBE0": -10.8, "HISS": -14.1, "HSE06, relaxed": -10.4}, "range_in_decades": 6.0, "H's_rate_over_D's": 3.8}, "250 °C": {"prefactor_THz": 2200.0, "log10_of_the_rate_per_second": {"r²SCAN": -1.7, "HSE06": -3.5, "DD-PBE0": -3.6, "HISS": -6.0, "HSE06, relaxed": -3.4}, "range_in_decades": 4.3, "H's_rate_over_D's": 2.2}, "400 °C": {"prefactor_THz": 1500.0, "log10_of_the_rate_per_second": {"r²SCAN": 1.9, "HSE06": 0.5, "DD-PBE0": 0.4, "HISS": -1.4, "HSE06, relaxed": 0.6}, "range_in_decades": 3.3, "H's_rate_over_D's": 1.8}}, "notes": ["At the end, in r²SCAN, the highest filled level lies over the conduction edge or within 0.3 eV of it, so in a larger cell the band may take its electrons.", "Its prefactor is unusually large, as the modes are much softer at the saddle. The harmonic rate may be too high, or another of its saddles may limit it."]}, {"hop": "from H on metal to a hydroxyl", "saddles_on_the_way": 2, "H_moves_Å": [2.87], "film's_change": {"furthest_move": "Zn by 1.51 Å", "move_over_0.5_Å": "2 Zn, 1 In and 1 O", "bonds_broken": "1 In–O and 2 Zn–O", "bonds_made": "1 In–O and 1 Zn–O"}, "saddle": {"its_unstable_mode_moves_most": "H", "hydrogen": [{"nearest_O_Å": 1.368, "next_O_Å": 2.59, "between_those_O_Å": 2.92, "nearest_O's_metals": "In at 2.08 Å (5 O), Zn at 2.15 Å (4 O), In at 2.23 Å (5 O)", "its_metals": "Zn at 1.76 Å (3 O), In at 1.92 Å (4 O), Zn at 2.09 Å (4 O)", "Bader_charge_e": -0.06}], "atoms_within_3.5_Å_of_the_moving_H_xyz": "H 0.00 0.00 0.00; O -0.38 0.64 -1.15; Zn -0.32 0.54 1.64; In -0.04 -1.92 -0.11; Zn 1.28 1.64 -0.22; O -2.20 0.78 1.12; In -2.51 0.04 -0.88; O 1.99 -1.96 -0.56; O 0.21 2.67 1.10; O -2.21 -1.87 -0.03; O 2.91 1.04 0.94; In -0.12 0.63 -3.22; O -0.16 -2.48 -2.21; O 0.61 0.88 3.26; Zn -2.75 -1.06 1.87", "imaginary_wavenumber_cm⁻¹": 1241}, "end": {"hydrogen_is": "a hydroxyl", "hydrogen": [{"nearest_O_Å": 0.99, "next_O_Å": 1.88, "between_those_O_Å": 2.78, "nearest_O's_metals": "Zn at 2.00 Å (4 O), In at 2.13 Å (5 O), In at 2.56 Å (5 O)", "Bader_charge_e": 0.6}], "trapped_electrons": {"of_the_highest_filled_level": "Zn with 2 O has 18% (and gains 0.40 e), In with 5 O has 18% (and gains 0.58 e)", "closest_of_those_metals": "Zn–In at 2.64 Å, against 3.17 in the perfect film"}}, "end_over_the_start_eV": {"r²SCAN": 0.64, "HSE06": 0.61, "DD-PBE0": 0.61, "HISS": 0.7, "HSE06, relaxed": 0.6}, "barrier_eV": {"r²SCAN": 1.83, "HSE06": 1.91, "DD-PBE0": 1.92, "HISS": 2.09, "HSE06, relaxed": 1.9}, "barrier's_range_across_methods": {"eV": 0.26, "percent_of_their_mean": 14}, "zero-point_change_eV": -0.05, "rates": {"100 °C": {"prefactor_THz": 310.0, "log10_of_the_rate_per_second": {"r²SCAN": -10.2, "HSE06": -11.3, "DD-PBE0": -11.5, "HISS": -13.7, "HSE06, relaxed": -11.2}, "range_in_decades": 3.5, "H's_rate_over_D's": 3.2}, "250 °C": {"prefactor_THz": 130.0, "log10_of_the_rate_per_second": {"r²SCAN": -3.5, "HSE06": -4.3, "DD-PBE0": -4.4, "HISS": -6.0, "HSE06, relaxed": -4.2}, "range_in_decades": 2.5, "H's_rate_over_D's": 2.0}, "400 °C": {"prefactor_THz": 98.0, "log10_of_the_rate_per_second": {"r²SCAN": 0.3, "HSE06": -0.3, "DD-PBE0": -0.4, "HISS": -1.6, "HSE06, relaxed": -0.3}, "range_in_decades": 2.0, "H's_rate_over_D's": 1.7}}}], "notes": ["The search ended while the defect was still finding lower forms, so few of this one's hops were tried."]}], "note_on_the_runs": "A run of rough relaxations has up to four, with the time of all and the steps of the longest.", "run_times": ["rough r²SCAN relaxations of a search, in our DFT code, 9 runs (153 atoms): 247 to 482 s each on 8 vCPUs (AMD EPYC, Intel Xeon).", "rough r²SCAN bands, with their saddles and descents, in our DFT code, 75 runs (153 atoms): 108 to 1,647 s each on 8 vCPUs (AMD EPYC, AMD EPYC 9755, Intel Xeon).", "rough r²SCAN relaxations of a search, in our DFT code, 14 runs (153 atoms): 392 to 2,212 s each on 4 vCPUs (AMD EPYC, AMD EPYC 9755, Intel Xeon).", "r²SCAN saddle search and single point, in our DFT code, 4 runs (153 atoms): 434 to 455 s each on 8 vCPUs (Intel Xeon).", "single points in HSE06, DD-PBE0, HISS, with the search for lower states, in our DFT code, 6 runs (153 atoms): 36 to 93 s each on one H100.", "HSE06 saddle search and single point, in our DFT code, 3 runs (153 atoms): 27 to 42 s each on one H100.", "r²SCAN relaxation and single point, in our DFT code, 3 runs (153 atoms): 235 to 369 s each on 8 vCPUs (AMD EPYC 9755, Intel Xeon).", "HSE06 relaxation and single point, in our DFT code, 3 runs (153 atoms): 20 to 23 s each on one H100.", "the whole cell's rough r²SCAN force constants, by finite differences, in our DFT code, 4 runs (153 atoms): 139 to 207 s each on one H100."]}